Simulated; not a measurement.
{"property": "how strain changes a point defect's energies", "host": "bixbyite In2O3", "formula": "In2O3", "defect": "F on a site of O paired with Zn on a site of In", "symbol": "F_O–Zn_In", "method": "Plane-wave PAW DFT, in a supercell of 160 sites with one k-point away from Γ, Gaussian smearing of 0.01 eV and no symmetry, at 0 K and without vibrations, dispersion or spin–orbit coupling. Each charge starts from its own lowest site, structure and spin, which a search of many sites, rebonded shapes and random moves had found in r²SCAN and HSE06, without strain and with an older build. HSE06 relaxed the atoms to 0.005 eV/Å without strain, and to 0.01 at each strain of the series. DD-r²SCAN and r²SCAN each moved the atoms again, without strain. Each method has its own lattice and elastic constants, and its cutoff's middle is 510 eV in HSE06, 570 eV in DD-r²SCAN and 570 eV in r²SCAN. DD-r²SCAN is a dielectric-dependent global hybrid on r²SCAN, whose 23.2% of exact exchange is the inverse of r²SCAN's optical permittivity. Each relaxed cell was searched for lower electronic states, with an open shell's net spin held. A strained one starts from the unstrained structure and magnetic order, so another form may come lower under strain. Dipoles come from the stress less the perfect supercell's, averaged over the defect's own symmetry. Charged formation energies have Kumagai and Oba's correction, with r²SCAN's static permittivity and its slope in the strain. Their dipoles take the band edge's own slope, in place of the program's estimated offset.", "known_error": "Against measurements, and as a share of their mean size, HSE06 missed the volumes of 12 dopants in Si, Ge, GaAs and diamond by 20% on average, the pressure shifts of 16 levels in Si, Ge, GaAs and InP by 19%, and the traceless dipoles of 6 defects in Si and diamond by 26%, with every clear sign right. Most of those levels' shifts are largely the band's own. No other host was checked, and so no oxide or nitride.", "definitions": "Strain and stress are positive in tension. The conventional cell's a lies along x and its b in the plane of x and y, and tensors are listed as xx, yy, zz, yz, xz and xy. The elastic dipole is minus the formation energy's slope in the strain, with the atoms' chemical potentials fixed. The relaxation volume is that energy's slope in the pressure, where 1 Å³ is 6.24 meV/GPa. It's the crystal's change of volume at a fixed number of sites. An atom's listed neighbours are only its nearest, and may leave out bonds that are over about a tenth longer. A charged defect's values depend on where its electrons go, and have the Fermi level tied to the valence band's top unless they name the conduction band. Where a strain splits either edge, dipoles and slopes take its mean, while the series takes the highest valence state and the lowest conduction one. Under biaxial strain the crystal is a film on the named plane with a free face, and under uniaxial stress a bar along the named direction with free sides, both by linear elasticity. Slopes are for the printed orientation under each equivalent plane or direction. The series takes at each sign the one that lowers the energy most, as if the defect could turn. Each charge is oriented and turned by itself, so the difference of two charges' printed slopes needn't be a level's. The values hold only for the printed form and its copies under the host's symmetry. Any form on an unlike site or along an unlike bond wasn't strained, though it can lie close in energy and have slopes of the other sign.", "notes": ["All the methods share a supercell and k-point that needn't have the host's symmetry. Where an unpaired electron has nearly equal orbitals to choose from, that can pick one or turn the dipole."], "host_crystal": {"space_group": "Ia-3", "a_b_c_Å": {"HSE06": [10.139, 10.139, 10.139], "DD-r²SCAN": [10.079, 10.079, 10.079], "r²SCAN": [10.157, 10.157, 10.157]}, "volume_per_atom_Å3": {"HSE06": 13.03, "DD-r²SCAN": 12.8, "r²SCAN": 13.1}, "bulk_modulus_GPa": {"HSE06": 171, "DD-r²SCAN": 186, "r²SCAN": 169}, "elastic_constants_in_HSE06_GPa": {"C11": 260, "C12": 127, "C44": 67}, "band_gap_eV": {"HSE06": 2.64, "DD-r²SCAN": 3.67, "r²SCAN": 1.67}, "gap_under_pressure_meV_per_GPa": {"HSE06": 37.1, "DD-r²SCAN": 35.6, "r²SCAN": 33.7}, "dipole_to_add_per_unit_charge_for_the_conduction_band_in_HSE06_eV": [6.3, 6.3, 6.3, 0.0, 0.0, 0.0]}, "states": [{"charge": 1, "net_spin_μB": 1, "structure_in_HSE06": {"point_group_within_0.04_Å": "1", "in_words": "One Zn has 5 O at 2.04 to 2.12 Å, and lies 0.24 Å from a site of In, which in the perfect crystal has 6 neighbours at a mean 2.19 Å. One F has 3 In at 2.18 to 2.34 Å and 1 Zn at 2.56 Å, and lies 0.17 Å from a site of O, which in the perfect crystal has 4 neighbours at a mean 2.18 Å. The largest moments, in μB, are 0.42 on O and 0.40 on O.", "nearest_atoms_Å": ["F -0.77 -0.39 -0.95", "Zn 0.77 0.39 0.95", "O 1.97 -0.40 2.39", "O -0.24 1.98 1.76", "O 1.45 1.96 -0.17", "O -0.76 -0.75 1.87", "O 1.93 -0.78 -0.37", "In -2.38 0.80 -1.81", "In 0.68 -1.87 -1.75", "In -1.94 -1.82 0.49"]}, "Bader_charges_and_volumes_in_HSE06": "Zn +1.39 e and 9.7 Å³; F -0.81 e and 12.8 Å³; the perfect host's In +1.97 e and 12.1 Å³; the perfect host's O -1.32 e and 13.6 Å³", "elastic_dipole_eV": {"HSE06": [-3.0, 0.2, -4.5, 0.5, 3.0, -0.9], "DD-r²SCAN": [-3.1, 0.3, -4.7, 0.3, 2.8, -0.7], "r²SCAN": [-3.1, -3.3, -4.3, 0.6, 2.8, -0.4]}, "relaxation_volume_Å3": {"HSE06": -2.3, "DD-r²SCAN": -2.2, "r²SCAN": -3.4}, "relaxation_volume_with_the_Fermi_level_at_the_conduction_band_Å3": {"HSE06": 3.7, "DD-r²SCAN": 3.5, "r²SCAN": 2.0}, "slopes_of_the_formation_energy": {"meV_per_%_of_biaxial_strain": {"(0 0 1)": {"HSE06": -16, "DD-r²SCAN": -19, "r²SCAN": 21}, "(0 1 0)": {"HSE06": 77, "DD-r²SCAN": 80, "r²SCAN": 41}, "(1 0 0)": {"HSE06": 14, "DD-r²SCAN": 13, "r²SCAN": 46}}, "meV_per_%_of_strain_under_uniaxial_stress": {"[1 1 0]": {"HSE06": 7, "DD-r²SCAN": 3, "r²SCAN": 12}, "[1 -1 0]": {"HSE06": -18, "DD-r²SCAN": -16, "r²SCAN": 2}, "[1 0 -1]": {"HSE06": 65, "DD-r²SCAN": 64, "r²SCAN": 51}, "[1 0 1]": {"HSE06": -14, "DD-r²SCAN": -9, "r²SCAN": -23}, "[0 1 -1]": {"HSE06": 11, "DD-r²SCAN": 8, "r²SCAN": 24}, "[0 1 1]": {"HSE06": -2, "DD-r²SCAN": 0, "r²SCAN": 7}}}}, {"charge": 0, "net_spin_μB": 0, "structure_in_HSE06": {"point_group_within_0.1_Å": "1", "in_words": "One Zn has 3 O at 2.04 to 2.05 Å and 2 O at 2.22 to 2.24 Å, and lies 0.28 Å from a site of In, which in the perfect crystal has 6 neighbours at a mean 2.19 Å. One F has 3 In at 2.17 to 2.34 Å, and lies 0.17 Å from a site of O, which in the perfect crystal has 4 neighbours at a mean 2.18 Å.", "nearest_atoms_Å": ["F -0.45 -0.96 0.77", "Zn 0.46 0.95 -0.77", "O 1.85 -0.31 -1.55", "O 1.88 1.89 0.35", "O -0.44 2.37 -1.97", "In 0.74 -1.81 2.37", "In -1.93 -1.75 -0.69", "O -0.84 1.87 0.78", "O -0.88 -0.40 -1.95", "In -1.88 0.49 1.94"]}, "Bader_charges_and_volumes_in_HSE06": "Zn +1.37 e and 10.2 Å³; F -0.81 e and 12.9 Å³", "elastic_dipole_eV": {"HSE06": [-2.2, -2.7, -1.8, -0.9, 0.7, 1.0], "DD-r²SCAN": [-2.7, -3.3, -2.4, -1.0, 0.7, 1.0], "r²SCAN": [-2.8, -3.4, -2.5, -0.9, 0.7, 0.9]}, "relaxation_volume_Å3": {"HSE06": -2.1, "DD-r²SCAN": -2.4, "r²SCAN": -2.8}, "slopes_of_the_formation_energy": {"meV_per_%_of_biaxial_strain": {"(0 0 1)": {"HSE06": 32, "DD-r²SCAN": 35, "r²SCAN": 36}, "(0 1 0)": {"HSE06": 14, "DD-r²SCAN": 18, "r²SCAN": 20}, "(1 0 0)": {"HSE06": 24, "DD-r²SCAN": 30, "r²SCAN": 31}}, "meV_per_%_of_strain_under_uniaxial_stress": {"[1 1 0]": {"HSE06": -2, "DD-r²SCAN": -1, "r²SCAN": 0}, "[1 -1 0]": {"HSE06": 23, "DD-r²SCAN": 25, "r²SCAN": 24}, "[1 0 -1]": {"HSE06": 14, "DD-r²SCAN": 15, "r²SCAN": 16}, "[1 0 1]": {"HSE06": -5, "DD-r²SCAN": -2, "r²SCAN": -2}, "[0 1 -1]": {"HSE06": -4, "DD-r²SCAN": -3, "r²SCAN": -2}, "[0 1 1]": {"HSE06": 20, "DD-r²SCAN": 23, "r²SCAN": 23}}}}], "levels": [{"transition": "(+1/0)", "above_the_valence_band_eV": {"HSE06": 0.51, "DD-r²SCAN": 0.96, "r²SCAN": 0.21}, "growth_of_its_distance_from_the_valence_band_meV_per_GPa": {"HSE06": 1, "DD-r²SCAN": -2, "r²SCAN": 4}, "growth_of_its_distance_from_the_conduction_band_meV_per_GPa": {"HSE06": 36, "DD-r²SCAN": 37, "r²SCAN": 30}}], "agreement_of_the_methods": "Each of the defect's volumes and slopes has 3 methods. Of the 19 that aren't close to zero, they differ on the sign of 3 (the biaxial slope for the charge +1 on (0 0 1), the uniaxial slope for the charge +1 on [1 -1 0] and the shift of (+1/0) from the valence band), and their range is a median 37% of the largest size.", "series_in_HSE06": {"hydrostatic_pressure": {"volume_change_%": [-1.5, 0.0, 1.5], "pressure_GPa": [2.66, 0.0, -2.47], "band_gap_eV": [2.734, 2.637, 2.543], "charge_+1": {"change_in_formation_energy_meV": [-40, 0, 32], "the_same_at_the_conduction_band_meV": [57, 0, -62], "mean_distance_from_Zn_to_its_5_nearest_O_Å": [2.06, 2.071, 2.083], "mean_distance_from_F_to_its_3_nearest_In_Å": [2.242, 2.248, 2.253]}, "charge_0": {"change_in_formation_energy_meV": [-37, 0, 30], "mean_distance_from_Zn_to_its_5_nearest_O_Å": [2.107, 2.119, 2.131], "mean_distance_from_F_to_its_3_nearest_In_Å": [2.239, 2.246, 2.252]}, "(+1/0)_above_the_valence_band_eV": [0.508, 0.506, 0.504]}, "biaxial_strain_on_(0 0 1)_unless_another_is_named": {"strain_%": [-2.0, -1.0, 0.0, 1.0, 2.0], "stress_GPa": [-5.54, -2.7, 0.0, 2.56, 4.99], "volume_change_per_unit_strain": 1.02, "band_gap_eV": [2.72, 2.685, 2.637, 2.558, 2.467], "rise_of_the_valence_top_beyond_its_mean_slope_meV": [38, 15, 0, 13, 33], "charge_+1": {"plane": ["(0 1 0)", "(0 1 0)", null, "(0 0 1)", "(0 0 1)"], "change_in_formation_energy_meV": [-140, -67, 0, -10, -24], "the_same_at_the_conduction_band_meV": [-57, -20, 0, -89, -194], "mean_distance_from_Zn_to_its_5_nearest_O_Å": [2.06, 2.065, 2.071, 2.079, 2.086], "mean_distance_from_F_to_its_3_nearest_In_Å": [2.233, 2.24, 2.248, 2.248, 2.251]}, "charge_0": {"plane": ["(0 0 1)", "(0 0 1)", null, "(0 1 0)", "(0 1 0)"], "change_in_formation_energy_meV": [-79, -36, 0, 9, 8], "mean_distance_from_Zn_to_its_5_nearest_O_Å": [2.104, 2.112, 2.119, 2.126, 2.133], "mean_distance_from_F_to_its_3_nearest_In_Å": [2.241, 2.244, 2.246, 2.246, 2.248]}, "(+1/0)_above_the_valence_band_eV": [0.566, 0.538, 0.506, 0.524, 0.537]}, "uniaxial_stress_along_[1 1 0]_unless_another_is_named": {"strain_%": [-1.0, 0.0, 1.0], "stress_GPa": [-1.81, 0.0, 1.74], "volume_change_per_unit_strain": 0.35, "band_gap_eV": [2.654, 2.637, 2.612], "rise_of_the_valence_top_beyond_its_mean_slope_meV": [5, 0, 3], "charge_+1": {"direction": ["[1 0 -1]", null, "[1 -1 0]"], "change_in_formation_energy_meV": [-62, 0, -17], "the_same_at_the_conduction_band_meV": [-46, 0, -43], "mean_distance_from_Zn_to_its_5_nearest_O_Å": [2.066, 2.071, 2.074], "mean_distance_from_F_to_its_3_nearest_In_Å": [2.241, 2.248, 2.25]}, "charge_0": {"direction": ["[1 -1 0]", null, "[1 0 1]"], "change_in_formation_energy_meV": [-25, 0, -8], "mean_distance_from_Zn_to_its_5_nearest_O_Å": [2.115, 2.119, 2.121], "mean_distance_from_F_to_its_3_nearest_In_Å": [2.24, 2.246, 2.248]}, "(+1/0)_above_the_valence_band_eV": [0.542, 0.506, 0.515]}}, "run_times": ["HSE06 relaxation and search for lower states of the perfect supercell, in the DFT code (160 atoms): 33 s on one H200.", "HSE06 relaxation and search for lower states, in the DFT code, 2 runs (160 atoms): 39 to 52 s each on one H100.", "HSE06 relaxations and searches for lower states under strain of the perfect supercell, in the DFT code (160 atoms): 53 s on one H100.", "HSE06 relaxations and searches for lower states under strain of the perfect supercell, in the DFT code, 5 runs (160 atoms): 63 to 116 s each on one H200.", "HSE06 relaxations and searches for lower states under strain, in the DFT code, 2 runs (160 atoms): 238 to 272 s each on one H100.", "DD-r²SCAN relaxation and search for lower states of the perfect supercell, in the DFT code (160 atoms): 50 s on one H100.", "DD-r²SCAN relaxation and search for lower states, in the DFT code, 2 runs (160 atoms): 44 to 98 s each on one H100.", "r²SCAN relaxation and search for lower states of the perfect supercell, in the DFT code (160 atoms): 91 s on 16 vCPUs (AMD EPYC).", "r²SCAN relaxation and search for lower states, in the DFT code, 2 runs (160 atoms): 194 to 681 s each on 16 vCPUs (AMD EPYC 9755, Intel Xeon Platinum 8488C)."]}